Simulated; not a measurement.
{"series": "Clusters of 6 atoms on θ-TaN(0001), with a full layer of NH in the places of the next N", "what_changes": "the metal", "about": "These values are gathered from the members' own records, and the series may have further members that aren't given here. A pair of members is compared in the methods that have both. The methods disagree on it if two put it in opposite orders, each by more than any stated margin, and it's otherwise too close to tell if one is within that margin. Signs are counted likewise. A percentage is null where the mean size is within the margin. Agreement between methods doesn't show that they're right.", "quantities": [{"quantity": "heaped less flat, for the whole cluster (positive if flat is lower), in eV", "methods_and_checks": ["Slab DFT in our DFT code, on the lowest flat and heaped clusters that a search with learned potentials and DFT found. Each semilocal method relaxed those, and any hybrid's or VASP's values are single points. A positive binding is a gain. One that breaks or much stretches a bond of the slab counts as reacted, and is used only where no other was found, or where most clusters react. A cluster is heaped if an atom sits on top of others, or stands over 1.2 Å above one and clearly further from the slab, so an upright one counts. Any other is called flat, and can be tilted, puckered or even three-dimensional. Either may be a saddle. This method missed our own marks against measurements. In r²SCAN+rVV10, dimers' binding on metals had a median error of 47% (0.09 eV; always guessing the measured median gives 34%), too strong in 6 of 14, with the right sign in 10 of 11 changes over 0.1 eV. Lone atoms' binding, nearly all on metals, had a median error of 26% (0.53 eV; always guessing the measured median gives 15%), too strong in 21 of 26, with the right sign in 48 of 62 changes over 0.1 eV. Whether the flat cluster of six is the lower gave the observed wetting in 50 of 59 pairs, and wrongly said 'wets' in 9 and 'does not wet' in 0, while guessing that metals alone are wetted gets 50. No nitride, silica or passivated face was among these. The search can miss a form's lowest cluster, and the slab, its mesh or a sheet's cell can be too small. A search of twice the effort from another seed, on 25 random pairs whose surface mostly stays intact, ended over 0.1 eV lower for 8 of 129 structures and as much higher for 1 (by at most 1.2 eV, or 11% of that one's binding against free atoms). It found 6 forms that the first hadn't, and missed 3. With a denser mesh (and a metal one layer thicker) or a wider sheet, the binding per atom of 12 clusters of four against free atoms moved by at most 0.09 eV (2%). Heaped less flat moved by at most 0.11 eV (10% of its mean size), but for one case whose new search missed the lowest heap, by 2.0 eV."], "members": [{"member": "Ag", "note": "In r²SCAN+rVV10 its lone adatom is another, from a wider search. Its own record lists doubts.", "PBEsol": -0.06, "r²SCAN+rVV10": -0.05}, {"member": "Al", "note": "A reacted structure lies 2.9 eV lower in PBEsol. Its own record lists doubts.", "PBEsol": -2.88, "r²SCAN+rVV10": -3.66, "RPBE": -3.81}, {"member": "Au", "note": "In r²SCAN+rVV10 its lone adatom is another, from a wider search. Its own record lists doubts.", "RPBE": 0.16}, {"member": "Mn", "note": "A reacted structure lies 5.7 eV lower in PBEsol. In RPBE and r²SCAN+rVV10 a structure is from another search. Its own record lists doubts.", "PBEsol": -3.77}, {"member": "Nb", "note": "A reacted structure lies 11.4 eV lower in PBEsol. Its own record lists doubts.", "PBEsol": -8.25}, {"member": "W", "note": "A reacted structure lies 8.5 eV lower in PBEsol. Its own record lists doubts.", "PBEsol": -5.63, "r²SCAN+rVV10": -5.14}, {"member": "Zn", "note": "Its own record lists doubts.", "PBEsol": -1.36, "r²SCAN+rVV10": -1.61, "RPBE": 0.13}]}, {"quantity": "binding per atom, against lone adatoms, in eV", "methods_and_checks": ["Slab DFT in our DFT code, on the lowest flat and heaped clusters that a search with learned potentials and DFT found. Each semilocal method relaxed those, and any hybrid's or VASP's values are single points. A positive binding is a gain. One that breaks or much stretches a bond of the slab counts as reacted, and is used only where no other was found, or where most clusters react. A cluster is heaped if an atom sits on top of others, or stands over 1.2 Å above one and clearly further from the slab, so an upright one counts. Any other is called flat, and can be tilted, puckered or even three-dimensional. Either may be a saddle. This method missed our own marks against measurements. In r²SCAN+rVV10, dimers' binding on metals had a median error of 47% (0.09 eV; always guessing the measured median gives 34%), too strong in 6 of 14, with the right sign in 10 of 11 changes over 0.1 eV. Lone atoms' binding, nearly all on metals, had a median error of 26% (0.53 eV; always guessing the measured median gives 15%), too strong in 21 of 26, with the right sign in 48 of 62 changes over 0.1 eV. Whether the flat cluster of six is the lower gave the observed wetting in 50 of 59 pairs, and wrongly said 'wets' in 9 and 'does not wet' in 0, while guessing that metals alone are wetted gets 50. No nitride, silica or passivated face was among these. The search can miss a form's lowest cluster, and the slab, its mesh or a sheet's cell can be too small. A search of twice the effort from another seed, on 25 random pairs whose surface mostly stays intact, ended over 0.1 eV lower for 8 of 129 structures and as much higher for 1 (by at most 1.2 eV, or 11% of that one's binding against free atoms). It found 6 forms that the first hadn't, and missed 3. With a denser mesh (and a metal one layer thicker) or a wider sheet, the binding per atom of 12 clusters of four against free atoms moved by at most 0.09 eV (2%). Heaped less flat moved by at most 0.11 eV (10% of its mean size), but for one case whose new search missed the lowest heap, by 2.0 eV."], "members": [{"member": "Ag", "note": "In r²SCAN+rVV10 its lone adatom is another, from a wider search. Its own record lists doubts.", "PBEsol": 1.28, "r²SCAN+rVV10": 1.23, "RPBE": 1.07}, {"member": "Al", "note": "A reacted structure lies 2.9 eV lower in PBEsol. Its own record lists doubts.", "PBEsol": -0.51, "r²SCAN+rVV10": -0.66, "RPBE": -0.39}, {"member": "Au", "note": "In r²SCAN+rVV10 its lone adatom is another, from a wider search. Its own record lists doubts.", "PBEsol": 1.04, "r²SCAN+rVV10": 1.11, "RPBE": 0.95}, {"member": "Co", "note": "A reacted structure lies 1.6 eV lower in PBEsol. Its own record lists doubts.", "PBEsol": 0.21, "r²SCAN+rVV10": -0.08, "RPBE": 0.43}, {"member": "Cu", "note": "A reacted structure lies 2.2 eV lower in PBEsol. Its own record lists doubts.", "PBEsol": 0.52, "r²SCAN+rVV10": 0.59, "RPBE": 0.88}, {"member": "Mn", "note": "A reacted structure lies 5.7 eV lower in PBEsol. In RPBE and r²SCAN+rVV10 a structure is from another search. Its own record lists doubts.", "PBEsol": -0.14}, {"member": "Mo", "note": "A reacted structure lies 5.8 eV lower in PBEsol. Its own record lists doubts.", "PBEsol": 1.02, "r²SCAN+rVV10": 0.77}, {"member": "Nb", "note": "A reacted structure lies 11.4 eV lower in PBEsol. Its own record lists doubts.", "PBEsol": -0.11, "RPBE": 0.11}, {"member": "Ni", "note": "A reacted structure lies 3.1 eV lower in PBEsol. Its own record lists doubts.", "PBEsol": 0.21, "RPBE": 0.63}, {"member": "Pd", "note": "Its own record lists doubts.", "PBEsol": 1.29, "r²SCAN+rVV10": 1.2, "RPBE": 1.34}, {"member": "Pt", "note": "A reacted structure lies 1.9 eV lower in PBEsol. Its own record lists doubts.", "PBEsol": 1.89, "r²SCAN+rVV10": 1.89, "RPBE": 1.88}, {"member": "Re", "note": "A reacted structure lies 2.4 eV lower in PBEsol. Its own record lists doubts.", "PBEsol": 1.6, "r²SCAN+rVV10": 1.58, "RPBE": 1.87}, {"member": "Rh", "note": "Its flat form's atoms differ in height by 1.2 Å, so that form isn't a level layer. A reacted structure lies 2.2 eV lower in PBEsol. Its own record lists doubts.", "PBEsol": 1.5, "r²SCAN+rVV10": 1.55, "RPBE": 2.0}, {"member": "Ru", "note": "A reacted structure lies 2.5 eV lower in PBEsol. Its own record lists doubts.", "PBEsol": 1.23, "r²SCAN+rVV10": 1.32, "RPBE": 1.66}, {"member": "W", "note": "A reacted structure lies 8.5 eV lower in PBEsol. Its own record lists doubts.", "PBEsol": 1.16, "r²SCAN+rVV10": 0.96}, {"member": "Zn", "note": "Its own record lists doubts.", "PBEsol": 0.56, "r²SCAN+rVV10": 0.6, "RPBE": 0.07}]}, {"quantity": "energy per atom over the bulk metal, in eV", "methods_and_checks": ["Slab DFT in our DFT code, on the lowest flat and heaped clusters that a search with learned potentials and DFT found. Each semilocal method relaxed those, and any hybrid's or VASP's values are single points. A positive binding is a gain. One that breaks or much stretches a bond of the slab counts as reacted, and is used only where no other was found, or where most clusters react. A cluster is heaped if an atom sits on top of others, or stands over 1.2 Å above one and clearly further from the slab, so an upright one counts. Any other is called flat, and can be tilted, puckered or even three-dimensional. Either may be a saddle. This method missed our own marks against measurements. In r²SCAN+rVV10, dimers' binding on metals had a median error of 47% (0.09 eV; always guessing the measured median gives 34%), too strong in 6 of 14, with the right sign in 10 of 11 changes over 0.1 eV. Lone atoms' binding, nearly all on metals, had a median error of 26% (0.53 eV; always guessing the measured median gives 15%), too strong in 21 of 26, with the right sign in 48 of 62 changes over 0.1 eV. Whether the flat cluster of six is the lower gave the observed wetting in 50 of 59 pairs, and wrongly said 'wets' in 9 and 'does not wet' in 0, while guessing that metals alone are wetted gets 50. No nitride, silica or passivated face was among these. The search can miss a form's lowest cluster, and the slab, its mesh or a sheet's cell can be too small. A search of twice the effort from another seed, on 25 random pairs whose surface mostly stays intact, ended over 0.1 eV lower for 8 of 129 structures and as much higher for 1 (by at most 1.2 eV, or 11% of that one's binding against free atoms). It found 6 forms that the first hadn't, and missed 3. With a denser mesh (and a metal one layer thicker) or a wider sheet, the binding per atom of 12 clusters of four against free atoms moved by at most 0.09 eV (2%). Heaped less flat moved by at most 0.11 eV (10% of its mean size), but for one case whose new search missed the lowest heap, by 2.0 eV."], "members": [{"member": "Ag", "note": "In r²SCAN+rVV10 its lone adatom is another, from a wider search. Its own record lists doubts.", "PBEsol": 1.3, "r²SCAN+rVV10": 1.31, "RPBE": 0.77}, {"member": "Al", "note": "A reacted structure lies 2.9 eV lower in PBEsol. Its own record lists doubts.", "PBEsol": 0.54, "r²SCAN+rVV10": 0.4, "RPBE": 0.58}, {"member": "Au", "note": "In r²SCAN+rVV10 its lone adatom is another, from a wider search. Its own record lists doubts.", "PBEsol": 1.33, "r²SCAN+rVV10": 1.34, "RPBE": 0.74}, {"member": "Co", "note": "A reacted structure lies 1.6 eV lower in PBEsol. Its own record lists doubts.", "PBEsol": 2.0, "r²SCAN+rVV10": 2.02, "RPBE": 1.92}, {"member": "Cu", "note": "A reacted structure lies 2.2 eV lower in PBEsol. Its own record lists doubts.", "PBEsol": 1.54, "r²SCAN+rVV10": 1.56, "RPBE": 1.33}, {"member": "Mo", "note": "A reacted structure lies 5.8 eV lower in PBEsol. Its own record lists doubts.", "PBEsol": 2.4, "r²SCAN+rVV10": 2.46}, {"member": "Nb", "note": "A reacted structure lies 11.4 eV lower in PBEsol. Its own record lists doubts.", "PBEsol": 1.91, "r²SCAN+rVV10": 1.91, "RPBE": 1.87}, {"member": "Ni", "note": "A reacted structure lies 3.1 eV lower in PBEsol. Its own record lists doubts.", "PBEsol": 1.97, "r²SCAN+rVV10": 1.88, "RPBE": 1.78}, {"member": "Pd", "note": "Its own record lists doubts.", "PBEsol": 1.85, "r²SCAN+rVV10": 1.87, "RPBE": 1.41}, {"member": "Pt", "note": "A reacted structure lies 1.9 eV lower in PBEsol. Its own record lists doubts.", "PBEsol": 2.25, "r²SCAN+rVV10": 2.23, "RPBE": 1.79}, {"member": "Re", "note": "A reacted structure lies 2.4 eV lower in PBEsol. Its own record lists doubts.", "PBEsol": 3.11, "r²SCAN+rVV10": 3.12, "RPBE": 2.9}, {"member": "Rh", "note": "Its flat form's atoms differ in height by 1.2 Å, so that form isn't a level layer. A reacted structure lies 2.2 eV lower in PBEsol. Its own record lists doubts.", "PBEsol": 2.51, "r²SCAN+rVV10": 2.42, "RPBE": 2.07}, {"member": "Ru", "note": "A reacted structure lies 2.5 eV lower in PBEsol. Its own record lists doubts.", "PBEsol": 2.87, "r²SCAN+rVV10": 2.83, "RPBE": 2.51}, {"member": "W", "note": "A reacted structure lies 8.5 eV lower in PBEsol. Its own record lists doubts.", "PBEsol": 2.9, "r²SCAN+rVV10": 3.03}, {"member": "Zn", "note": "Its own record lists doubts.", "PBEsol": 0.9, "r²SCAN+rVV10": 0.88, "RPBE": 0.67}], "agreement": {"margin": 0.04, "r²SCAN+rVV10 against PBEsol": {"on_each_member's_sign": {"agree": 15, "disagree": 0}, "on_each_pair's_order": {"agree": 98, "disagree": 0, "too_close_to_tell": 7}, "mean_difference": -0.008, "mean_absolute_difference_as_percent_of_the_mean_size": 2.3, "mean_absolute_difference_in_changes_between_members_as_percent_of_their_mean_size": 8.2}, "RPBE against PBEsol": {"on_each_member's_sign": {"agree": 13, "disagree": 0}, "on_each_pair's_order": {"agree": 72, "disagree": 3, "too_close_to_tell": 3}, "mean_difference": -0.288, "mean_absolute_difference_as_percent_of_the_mean_size": 15.9, "mean_absolute_difference_in_changes_between_members_as_percent_of_their_mean_size": 26.9}}}]}